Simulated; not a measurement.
{"property": "nucleation of a metal on a surface: a small cluster", "metal": "Co", "atoms": 3, "substrate": "chlorinated monoclinic HfO₂(-111), with 2.3 terminal Cl and 6.9 bridging Cl per nm²", "series": ["Co clusters on chlorinated monoclinic HfO₂(-111), with 2.3 terminal Cl and 6.9 bridging Cl per nm², by the number of atoms", "Clusters of 3 atoms on chlorinated monoclinic HfO₂(-111), with 2.3 terminal Cl and 6.9 bridging Cl per nm², by the metal", "Clusters of 3 Co atoms, by the substrate"], "slab": "The slab was cut from the bulk crystal, with 3 trilayers, of which the lowest is held. Some of the top layer's O were each exchanged for two Cl, at places that were sought with the learned potential PET-MAD and ranked in r²SCAN+rVV10. Its back has the same ending, which is held too. Its cell has 120 atoms. Its Cl are crowded, as close as about 3 Å, so a metal that takes one off also releases strain.", "method": "Plane-wave PAW DFT, with a dipole correction, a 2×2 k-mesh and 0.03 eV of Gaussian smearing, from which the energies are extrapolated to none. r²SCAN+rVV10 (cutoff 570 eV) chose the structures. PBEsol (510 eV) and rev-vdW-DF2 (510 eV) relaxed those again wherever they give a value, with no wider search. All are on r²SCAN+rVV10's lattice. In the DFT code each final energy had a search for lower electronic states with collinear spins, which doesn't try every magnetic order. There is no spin–orbit, zero-point or thermal term, and no vibrations were calculated. The free atom is in each method's lowest state, which needn't be the real atom's.", "search": "The learned potentials PET-MAD-S v1.6.0 and PET-OMat-S v1.0.0 (with D3) and a third one relaxed 530 random, grown and altered starts, and any that split or came within 4.3 Å of its periodic image was dropped. r²SCAN+rVV10 at 450 eV on a 1×1 k-mesh shifted off Γ began to relax 8 of their low structures, and went on with 1, of which 1 had the full settings. A potential also chose some of the relaxations' steps, but every structure here ends on DFT's own forces (at most 0.06 eV/Å, or 0.08 in the other relaxed methods).", "definitions": "On the learned potentials most of this metal's clusters break bonds of this surface, so flat and heaped ones aren't compared. The energies are of the lowest structure that was met by relaxing clusters onto the surface, and include any reaction, so the binding against free atoms is only a lower bound. A positive binding is a gain.", "known_errors": "This method missed our own marks against measurements. In r²SCAN+rVV10, dimers' binding on metals had a median error of 47% (0.09 eV; always guessing the measured median gives 34%), too strong in 6 of 14, with the right sign in 10 of 11 changes over 0.1 eV. Lone atoms' binding, nearly all on metals, had a median error of 26% (0.53 eV; always guessing the measured median gives 15%), too strong in 21 of 26, with the right sign in 48 of 62 changes over 0.1 eV. Whether the flat cluster of six is the lower gave the observed wetting in 50 of 59 pairs, and wrongly said 'wets' in 9 and 'does not wet' in 0, while guessing that metals alone are wetted gets 50. No nitride, silica or passivated face was among these. A search of twice the effort from another seed, on 5 random pairs of this sort, ended over 0.1 eV lower for 3 of 10 structures and as much higher for 1 (by at most 0.6 eV, or 4% of that one's binding against free atoms).", "doubts": ["Some of these results are doubtful; see the notes after them."], "energies_eV": {"energy per atom over the bulk metal": {"r²SCAN+rVV10": 1.79, "PBEsol": 1.83, "rev-vdW-DF2": 1.89}, "binding per atom, against free atoms": {"r²SCAN+rVV10": 3.11, "PBEsol": 3.99, "rev-vdW-DF2": 3.28}}, "structures_in_r²SCAN+rVV10": {"surface_cell_ang": [[11.87, 0.0], [-4.94, 11.03]], "lowest": {"shape": "planar", "distances_between_neighbours_ang": [2.31, 2.51, 2.57], "each_atom's_nearest_in_the_slab_ang": ["O 2.09", "Cl 2.32, Cl 2.32, Hf 2.58", "O 2.14, Cl 2.37, Cl 2.41"], "heights_over_the_clean_slab's_highest_atom_but_H_ang": [-0.4, -0.18, -0.59], "slab_bonds_parted": {"Cl–Hf": 2}, "largest_move_of_a_slab_atom_but_H_ang": 2.2, "bader_charge_e": 0.96, "atoms'_Hirshfeld_moments_muB": [1.7, 1.7, 1.8], "moment_of_the_cell_muB": 5.0, "highest_filled_and_lowest_empty_level_on_the_mesh_from_the_vacuum_eV": [-5.01, -4.28], "binding_within_the_cluster_lifted_off_and_frozen_eV": 4.18, "binding_of_that_frozen_cluster_to_the_slab_eV": 5.14, "distance_to_its_periodic_image_ang": 9.7, "atoms_from_its_middle_ang": ["Co 0.76 1.17 -0.01", "Co 0.74 -1.12 0.21", "Co -1.50 -0.05 -0.20"], "nearest_slab_atoms_ang": ["O 1.64 1.61 -1.86", "O -1.74 0.00 -2.33", "Cl -0.18 0.06 1.97", "Cl 1.21 -3.39 0.40", "Cl -1.59 2.32 -0.18", "Cl -3.80 -0.05 0.53", "Cl 1.69 3.38 0.43", "Cl -2.09 -2.43 -0.59", "Hf 2.31 -0.29 -1.66", "Hf -0.36 1.64 -2.43", "Hf -0.38 -1.67 -2.25", "O 1.63 -2.13 -2.26", "Hf -3.71 -0.34 -1.96", "O 0.65 -0.11 -3.15"]}}, "lone_adatom": {"in_r²SCAN+rVV10": {"each_atom's_nearest_in_the_slab_ang": ["O 2.04, Cl 2.20, Cl 2.28, Cl 2.28"], "heights_over_the_clean_slab's_highest_atom_but_H_ang": [-0.21], "slab_bonds_parted": {"Cl–Hf": 2}, "largest_move_of_a_slab_atom_but_H_ang": 1.53, "bader_charge_e": 0.78, "atoms'_Hirshfeld_moments_muB": [1.9], "moment_of_the_cell_muB": 1.0, "highest_filled_and_lowest_empty_level_on_the_mesh_from_the_vacuum_eV": [-5.51, -4.29]}}, "free_atom's_unpaired_electrons": {"r²SCAN+rVV10": 3.0, "PBEsol": 3.0, "rev-vdW-DF2": 3.0, "HSE06+D3(BJ)": 3.0}, "bulk_metal_cohesive_energy_eV": {"r²SCAN+rVV10": 4.89, "PBEsol": 5.82, "rev-vdW-DF2": 5.17}, "fcc_Co_over_the_hcp_that_is_the_reference_eV": {"r²SCAN+rVV10": -0.04, "PBEsol": 0.02, "rev-vdW-DF2": 0.02}, "clean_slab_in_r²SCAN+rVV10": {"band_edges_from_the_vacuum_on_a_2x2_mesh_through_Gamma_eV": [-7.85, -4.4]}, "other_runs": "Those of the lone adatom, the clean slab and the other references are in this pair's record of two atoms, and each smaller cluster's in its own.", "notes_on_the_results": {"doubts": ["Where a surface reacts, a wider search often finds a lower lone adatom, and this one has had none. So no binding of a lone adatom, or against one, is given.", "On the learned potentials, bonds of the slab parted under 100% of the clusters of four that were let down on it. Such structures are many, so a lower one may well have been missed, for the lone adatom too.", "The program questioned the state or energy of the lone adatom in HSE06+D3(BJ) (dispersion_reference_change)."]}, "run_times": ["relaxations with a learned potential, and not DFT, 2 runs (123 atoms): 11 to 17 s each on one shared H100.", "search for a cluster's structures on the learned potential PET-MAD-S v1.6.0 (123 atoms): 2,136 s on 8 vCPUs (AMD EPYC).", "search for a cluster's structures on the learned potential PET-OMat-S v1.0.0 (123 atoms): 1,635 s on 8 vCPUs (AMD EPYC).", "r²SCAN+rVV10 points of a first look at a cluster, in the DFT code, 4 runs (123 atoms): 283 to 1,104 s each on 8 vCPUs (AMD EPYC, AMD EPYC 9755, Intel Xeon).", "r²SCAN+rVV10 points of a first look at a cluster (first steps chosen on PET-MAD-S v1.6.0, corrected to them), in the DFT code (123 atoms): 512 s on 8 vCPUs (Intel Xeon).", "r²SCAN+rVV10 points of a first look at a cluster (first steps chosen on PET-OMat-S v1.0.0, corrected to them), in the DFT code, 3 runs (123 atoms): 702 to 838 s each on 8 vCPUs (AMD EPYC 9755, Intel Xeon).", "r²SCAN+rVV10 points that relax a cluster (first steps chosen on PET-MAD-S v1.6.0, corrected to them), in the DFT code (123 atoms): 1,393 s on 8 vCPUs (AMD EPYC 9755).", "r²SCAN+rVV10 points that relax a cluster, with the search for lower states (first steps chosen on PET-MAD-S v1.6.0, corrected to them), in the DFT code (123 atoms): 3,018 s on 16 vCPUs (AMD EPYC).", "PBEsol points that relax a cluster, with the search for lower states (first steps chosen on PET-MAD-S v1.6.0, corrected to them), in the DFT code (123 atoms): 1,257 s on 16 vCPUs (AMD EPYC).", "rev-vdW-DF2 points that relax a cluster, with the search for lower states (first steps chosen on PET-MAD-S v1.6.0, corrected to them), in the DFT code (123 atoms): 1,928 s on 16 vCPUs (Intel Xeon 6975P-C).", "r²SCAN+rVV10 single points of a cluster lifted off its slab, with the search for lower states, in the DFT code (3 atoms): 758 s on 8 vCPUs (Intel Xeon)."]}